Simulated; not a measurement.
{"formula": "NaBi3O2(PO4)2", "space_group": "P1", "property": "effective masses", "method": {"name": "r²SCAN without spin–orbit coupling or phonons, as the bare bands' conductivity masses, averaged over each edge's carriers at 300 K", "program": "The DFT code and BoltzTraP2 26.3.1"}, "notes": ["A carrier's mass is the harmonic mean over directions.", "The distance to the next band is the least at one k-point, among the states within 0.1 eV of the edge.", "Spin–orbit coupling on its heavy atoms can change the masses markedly.", "Coordinates of k are in the reciprocal axes of the conventional cell.", "The remaining notes are on the crystal's structure and ground state.", "With spin–orbit coupling a gap in r²SCAN is usually too narrow, so it needn't be nearer the real one than the gap without."], "caution": "Some of these results are doubtful; see the notes after them.", "values": {"electron_mass_mₑ": 1.2, "electron_masses_by_direction_mₑ": {"at 7° from a": 0.57, "at 19° from b": 1.7, "at 10° from the normal to the ab plane": 3.6}, "electron_density_of_states_mass_mₑ": 1.4, "effective_density_of_conduction_states_at_300_K_per_cm3": 4.1e+19, "conduction_bottom_at": "zone-boundary point k = (0, 0.5, −0.5)", "distance_to_the_next_conduction_band_eV": 0.46, "hole_mass_mₑ": 3.1, "hole_masses_by_direction_mₑ": {"at 20° from [1−10]": 1.4, "at 7° from c": 5.4, "at 14° from the normal to the bc plane": 10}, "hole_density_of_states_mass_mₑ": 6.4, "effective_density_of_valence_states_at_300_K_per_cm3": 4e+20, "valence_top_at": "near k = (0.26, 0.38, −0.43)", "distance_to_the_next_valence_band_eV": 0.13}, "structure": {"cell": {"a": 5.614, "b": 6.704, "c": 6.942, "alpha": 107.2, "beta": 109.1, "gamma": 99.65}, "sites": [["Na", "1a", 0, 0, 0], ["Bi", "1a", 0.2211, 0.5581, 0.1049], ["Bi", "1a", 0.4517, 0.169, 0.7579], ["Bi", "1a", 0.7856, 0.3788, 0.3477], ["P", "1a", 0.4348, 0.6313, 0.6914], ["P", "1a", 0.8289, 0.9445, 0.4355], ["O", "1a", 0.0101, 0.9706, 0.6672], ["O", "1a", 0.2551, 0.4897, 0.7622], ["O", "1a", 0.254, 0.6014, 0.4545], ["O", "1a", 0.38, 0.2877, 0.0816], ["O", "1a", 0.5253, 0.8731, 0.8441], ["O", "1a", 0.5995, 0.0434, 0.4365], ["O", "1a", 0.6682, 0.5423, 0.6961], ["O", "1a", 0.7056, 0.6961, 0.2893], ["O", "1a", 0.8582, 0.3187, 0.0417], ["O", "1a", 0.9897, 0.0622, 0.3383]], "relaxed_in": "r²SCAN", "starting_structure": "a guess, made by putting other elements into another crystal's structure, and relaxing or resizing it with learned potentials"}, "ground_state": {"method": "r²SCAN", "program": "dft", "energy_above_hull_meV_per_atom": 0, "magnetic_order": "none"}, "notes_on_the_results": {"notes": ["The remaining notes are on the crystal's structure and ground state.", "Without spin–orbit coupling, a wide gap in r²SCAN of an oxide of Bi is typically within about 10% of the measured edge of absorption."], "on_the_method": {"known_error": "We have no test on bands as narrow as its holes', whose masses depend strongly on the functional, and whose real carriers often hop as small polarons."}}, "run_times": {"this_property": ["r²SCAN single point with band energies, 5 runs (16 atoms, 48 k-points): from 10 s (bands at 122 k-points) to 50 s (bands at 320 k-points) on 16 vCPUs, summing to 2.1 min.", "r²SCAN single point with band energies (16 atoms, 48 k-points, bands at 1 k-point): 9 s on 4 vCPUs (AMD EPYC).", "BoltzTraP2, band interpolation and Boltzmann transport (16 atoms, 3 bands, 633 irreducible k-points): 10 s on 4 vCPUs (AMD EPYC).", "Together these used 35 vCPU-minutes."]}}